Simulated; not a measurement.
{"series": "Adsorption of the methylchlorosilanes on bare NiSi(010), in the setting Pnma, whose b is the shortest axis", "what_changes": "the number of Cl", "about": "These values are gathered from the members' own records, and the series may have further members that aren't given here. A pair of members is compared in the methods that have both. The methods disagree on it if two put it in opposite orders, each by more than any stated margin, and it's otherwise too close to tell if one is within that margin. Signs are counted likewise. A percentage is null where the mean size is within the margin. Agreement between methods doesn't show that they're right.", "quantities": [{"quantity": "adsorption energy, in eV", "methods_and_checks": ["Plane-wave PAW DFT, with one adsorbate in a periodic slab's cell. A learned potential proposed the poses, r²SCAN+rVV10 relaxed the best, and the other functionals took its lowest structure, which they relaxed again on metals and left as it was elsewhere, so another form may be lower in them. Each value is for the lowest structure found in which the adsorbate stays whole, counted from the clean slab and the free adsorbate, and is negative for binding. A member that reacted in every start, or in effect in its lowest structure, is missing. Reactions weren't searched for and no barrier was calculated, so a member with no remark on a lower product may be only metastable too. Members can also differ in their cell, as each one's coverage shows, and unlike surfaces in their slab's thickness and in how fully they're ended."], "members": [{"member": "SiMe4", "note": "0.9 per nm²; H partly bonded to the surface's Ni at 2.06 Å; counted from a metastable form of the clean slab; its class is unchecked against measurements", "r²SCAN+rVV10": -0.52, "rev-vdW-DF2": -0.36, "vdW-DF2": -0.34}, {"member": "SiMe3Cl", "note": "0.9 per nm²; Cl bonded to the surface's Ni at 2.44 Å; counted from a metastable form of the clean slab; the search also met a lower product of a reaction, at -1.73 eV in r²SCAN+rVV10; its class is unchecked against measurements; its own record has a doubt", "r²SCAN+rVV10": -0.7, "rev-vdW-DF2": -0.56, "vdW-DF2": -0.39}, {"member": "SiMe2Cl2", "note": "0.9 per nm²; Cl bonded to the surface's Ni at 2.48 Å; counted from a metastable form of the clean slab; the search also met a lower product of a reaction, at -1.99 eV in r²SCAN+rVV10; its class is unchecked against measurements; its own record has a doubt", "r²SCAN+rVV10": -0.7, "rev-vdW-DF2": -0.57, "vdW-DF2": -0.4}, {"member": "SiMeCl3", "note": "0.9 per nm²; Cl bonded to the surface's Ni at 2.34 Å; counted from a metastable form of the clean slab; the search also met a lower product of a reaction, at -2.09 eV in r²SCAN+rVV10; its class is unchecked against measurements; its own record has a doubt", "r²SCAN+rVV10": -1.38, "rev-vdW-DF2": -1.18}, {"member": "SiCl4", "note": "0.9 per nm²; Cl bonded to the surface's Ni at 2.33 Å; counted from a metastable form of the clean slab; the search also met a lower product of a reaction, at -2.17 eV in r²SCAN+rVV10; its class is unchecked against measurements; its own record has a doubt", "r²SCAN+rVV10": -1.4, "rev-vdW-DF2": -1.22}], "agreement": {"margin": 0.05, "all methods": {"on_each_member's_sign": {"agree": 5, "disagree": 0}, "on_each_pair's_order": {"agree": 7, "disagree": 0, "too_close_to_tell": 3}}, "rev-vdW-DF2 against r²SCAN+rVV10": {"on_each_member's_sign": {"agree": 5, "disagree": 0}, "on_each_pair's_order": {"agree": 8, "disagree": 0, "too_close_to_tell": 2}, "mean_difference": 0.162, "mean_absolute_difference_as_percent_of_the_mean_size": 17.2, "mean_absolute_difference_in_changes_between_members_as_percent_of_their_mean_size": 7.4}, "vdW-DF2 against r²SCAN+rVV10": {"on_each_member's_sign": {"agree": 3, "disagree": 0}, "on_each_pair's_order": {"agree": 1, "disagree": 0, "too_close_to_tell": 2}, "mean_difference": 0.263, "mean_absolute_difference_as_percent_of_the_mean_size": 41.1, "mean_absolute_difference_in_changes_between_members_as_percent_of_their_mean_size": 72.2}}}]}